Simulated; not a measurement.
{"formula": "SrSc2Si3O10", "space_group": "P2_1/m", "property": "effective masses", "method": {"name": "r²SCAN without spin–orbit coupling or phonons, as the bare bands' conductivity masses, averaged over each edge's carriers at 300 K", "program": "The DFT code and BoltzTraP2 26.3.1"}, "notes": ["A carrier's mass is the harmonic mean over directions.", "The distance to the next band is the least at one k-point, among the states within 0.1 eV of the edge.", "Values are capped at 50 mₑ. A heavier mass is only rough, and the interpolation's noise can make it far too light.", "Coordinates of k are in the reciprocal axes of the conventional cell.", "The remaining notes are on the crystal's structure and ground state.", "The gap in r²SCAN is typically 20 to 30% too narrow, by our tests."], "caution": "Some of these results are doubtful; see the notes after them.", "values": {"electron_mass_mₑ": 26, "electron_masses_by_direction_mₑ": {"along b": 15, "at 10° from the normal to the bc plane": 33, "at 10° from c": "over 50"}, "electron_density_of_states_mass_mₑ": 24, "effective_density_of_conduction_states_at_300_K_per_cm3": 3e+21, "conduction_bottom_at": "zone-boundary point k = (0, 0, 0.5)", "distance_to_the_next_conduction_band_eV": 0.0, "hole_mass_mₑ": 6.5, "hole_masses_by_direction_mₑ": {"along a": 4.0, "along b": 7.1, "normal to the ab plane": 14}, "hole_density_of_states_mass_mₑ": 6.3, "effective_density_of_valence_states_at_300_K_per_cm3": 4e+20, "valence_top_at": "zone-boundary point k = (0, 0, 0.5)", "distance_to_the_next_valence_band_eV": 0.0}, "structure": {"cell": {"a": 5.24, "b": 11.729, "c": 6.527, "beta": 106.1}, "sites": [["Sr", "2e", 0.2415, 0.25, 0.0029], ["Sc", "4f", 0.1545, 0.6018, 0.6758], ["Si", "2e", 0.4213, 0.25, 0.5288], ["Si", "4f", 0.3034, 0.5524, 0.2006], ["O", "2e", 0.1241, 0.25, 0.3687], ["O", "2e", 0.6509, 0.25, 0.407], ["O", "4f", 0.1167, 0.5389, 0.3632], ["O", "4f", 0.1322, 0.614, 0.9846], ["O", "4f", 0.4481, 0.141, 0.6884], ["O", "4f", 0.4517, 0.0655, 0.1818]], "relaxed_in": "r²SCAN", "starting_structure": "a guess, made by putting other elements into another crystal's structure, and relaxing or resizing it with learned potentials"}, "ground_state": {"method": "r²SCAN", "program": "dft", "energy_above_hull_meV_per_atom": 0, "magnetic_order": "none"}, "notes_on_the_results": {"notes": ["Electrons, whose edge lies at the zone-boundary point k = (0, 0, 0.5): 14.8 mₑ along b, 32.6 at 10° from the normal to the bc plane and 61 at 10° from c, with a harmonic mean of 26.2. Their density-of-states mass, with all bands and valleys, is 24.0 mₑ. At the edge's own wavevector, the next band lies 0.12 eV higher. Among the states within 0.1 eV of the edge, that vertical distance falls to zero.", "HSE06 puts the conduction bottom at Γ, so the electrons' masses may differ from these."], "on_the_method": {"known_error": "We have no test on bands as narrow as its electrons' and holes', whose masses depend strongly on the functional, and whose real carriers often hop as small polarons."}}, "run_times": {"this_property": ["r²SCAN single point with band energies, 5 runs (32 atoms, 24 k-points): from 16 s (bands at 52 k-points) to 52 s (bands at 276 k-points) on 16 vCPUs (AMD EPYC), summing to 3.0 min.", "r²SCAN single point with band energies (32 atoms, 24 k-points, bands at 1 k-point): 20 s on 4 vCPUs (AMD EPYC).", "BoltzTraP2, band interpolation and Boltzmann transport (32 atoms, 16 bands, 543 irreducible k-points): 8 s on 4 vCPUs (AMD EPYC).", "Together these used 50 vCPU-minutes."]}}